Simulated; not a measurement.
{"title": "Ordered monolayers of R–OH (R = octyl) on bare Cu₂O(111)", "method": "Plane-wave PAW DFT in VASP 6.6.1, at 0 K with no vibrations. rev-vdW-DF2 relaxed the structures, and r²SCAN+rVV10, optB88-vdW and BEEF-vdW are single points on those. The three vdW-DFs use VASP's recommended PAW datasets at 500 eV, and r²SCAN+rVV10 harder ones at 600 eV. The single points have real-space projectors, a dipole correction and on a metal a finer mesh of k-points than the relaxations. Smearing is Gaussian, of 0.15 eV on a metal and otherwise 0.03, and energies are extrapolated to none. At each density, rigid molecules with extended chains were packed from random starts, the learned potential PET-MAD-S with D3 relaxed and varied the best of those, and DFT relaxed the lowest few. The free molecule is the lowest of up to four conformers, with its chain extended. A second search on the potential began from the lowest arrangements of the heads and their protons that it had found with ethyl tails.", "known_errors": "This kind of calculation missed our marks against measured monolayers, each of which was compared at its measured density, or else at the one with the lowest energy per molecule. For 33 layers the change of work function was off by 0.5 to 0.6 eV (69 to 87%, by the functional), mostly too negative, which is about as poor as guessing one value. Only 8 of those were measured from a clean face, and there rev-vdW-DF2 was off by 0.4 eV (56%). The tilts of 22 were off by 23° (109%), mostly too large. The thicknesses of 13 were off by 18%, and the densities of 18 by 19%, both mostly too small. The energies are unchecked. A second, harder search of 55 random layers found a packing over 0.1 eV lower for 3 of them, by up to 0.3 eV (16%). It moved their changes of work function, which depend strongly on the packing, by about 0.14 eV (12%) on average, and by up to 1.6 eV. Finer k-points moved 16 layers' energies by at most 0.02 eV (0.3% on average). The layer is a perfect crystal with at most three molecules in its cell, on a flat face. So small a cell can space the heads unevenly, which overstates a layer's crowding. A real layer has disordered chains, domains and pinholes, and may rebuild the face, as thiolates do on Cu, Ag and Au by binding adatoms. The search started from the stated form of the head, with acidic protons free to move, so another form may be lower. No barrier to forming the layer, or to its falling apart, was calculated. The energies leave out the entropy that a gas loses on binding, and any solvent, so they don't by themselves say which density forms. ", "face": {"name": "bare Cu₂O(111)", "made": "The slab was cut from the bulk crystal, with 4 trilayers, of which the lowest 2 are held. Its back is bare and relaxed. It keeps the lattice constants of r²SCAN+rVV10, and was relaxed again in each layer's own cell.", "reference": "In some cells the clean face takes another form, which in rev-vdW-DF2 lowers its energy by 0.13 eV per nm², and changes its work function by -0.13 eV. The energies and changes of work function all count from that form, whose gain per area and vacuum level are from runs in one such cell.", "caveat": "This is the stoichiometric face, whose singly bonded Cu have sunk sideways, 1.6 Å from their sites, and move easily. A face without them may be more stable, and wasn't tried."}, "molecule": {"formula": "C₈H₁₈O", "smiles": "OCCCCCCCC", "R": "octyl"}, "equation": "R–OH → RO* + H*", "notation": "* marks what is on the face, and a negative energy is downhill from the clean face and the gas. The H* is on one of the face's anions. A tilt is from the face's normal, and the thickness runs from the clean face's highest atom to each molecule's highest, both other than H, and is averaged over the cell's molecules. The change of work function is that of the vacuum level over the face, against that under the slab. It leaves out band bending.", "layers": [{"molecules_per_nm²": 4.84, "area_per_molecule_Å²": 20.7, "molecules_in_the_cell": 3, "k_points": "2×3", "energy_of_the_equation_per_molecule_eV": {"rev-vdW-DF2": -1.63, "r²SCAN+rVV10": -1.72, "optB88-vdW": -1.95, "BEEF-vdW": -1.26}, "energy_per_area_in_rev-vdW-DF2_eV_per_nm²": -7.9, "change_of_work_function_eV": {"rev-vdW-DF2": -1.63, "r²SCAN+rVV10": -1.66, "optB88-vdW": -1.64, "BEEF-vdW": -1.58}, "tilt_of_each_tail_degrees": [35, 34, 30], "thickness_Å": 10.0, "gauche_bonds_within_the_cell's_tails": 0, "each_molecule's_bonds_to_the_face_Å": ["O–Cu 1.92", "none", "O–Cu 1.96"], "packings_relaxed_with_the_potential": 427, "DFT's_other_packings_above_it_eV_per_molecule": [0.05, 0.12], "doubts": ["Some of these results are doubtful; see the notes after them."], "notes_on_the_results": {"doubts": ["Not every molecule has a bond to the face, going by distances.", "Protons moved as it relaxed. In each cell the molecules have given none to the face, where by the equation they give 3. The values are of the relaxed structure.", "One of the face's Cu has moved by 1.8 Å under the layer, and the values include that change of the face."]}}, {"molecules_per_nm²": 3.23, "area_per_molecule_Å²": 31.0, "molecules_in_the_cell": 1, "k_points": "3×3", "energy_of_the_equation_per_molecule_eV": {"rev-vdW-DF2": -1.72, "r²SCAN+rVV10": -1.82, "optB88-vdW": -2.04, "BEEF-vdW": -1.41}, "energy_per_area_in_rev-vdW-DF2_eV_per_nm²": -5.5, "change_of_work_function_eV": {"rev-vdW-DF2": -1.78, "r²SCAN+rVV10": -1.82, "optB88-vdW": -1.79, "BEEF-vdW": -1.73}, "tilt_of_each_tail_degrees": [54], "thickness_Å": 7.0, "gauche_bonds_within_the_cell's_tails": 0, "each_molecule's_bonds_to_the_face_Å": ["O–Cu 1.95"], "packings_relaxed_with_the_potential": 175, "DFT's_other_packings_above_it_eV_per_molecule": [0.05, 0.14], "doubts": ["Some of these results are doubtful; see the notes after them."], "notes_on_the_results": {"doubts": ["Protons moved as it relaxed. In each cell the molecules have given none to the face, where by the equation they give 1. The values are of the relaxed structure.", "One of the face's Cu has moved by 1.4 Å under the layer, and the values include that change of the face."]}}], "between_the_densities": {"molecules_per_nm²_with_the_lowest_energy_per_molecule": {"rev-vdW-DF2": 3.23, "r²SCAN+rVV10": 3.23, "optB88-vdW": 3.23, "BEEF-vdW": 3.23}, "one_density_is_within_0.05_eV_of_the_lowest_in_every_method": true, "energy_of_each_added_molecule_eV": {"from 3.23 to 4.84 per nm²": {"rev-vdW-DF2": -1.4, "r²SCAN+rVV10": -1.5, "optB88-vdW": -1.8, "BEEF-vdW": -1.0}}, "note": "An added molecule's energy is a small difference between two layers, which magnifies their errors several times."}, "structure_of_one_layer": {"molecules_per_nm²": 3.23, "cell_Å": [[2.991, -5.181, 0.0], [2.991, 5.181, 0.0], [0.0, 0.0, 42.0]], "atoms_Å": ["O 3.50 1.74 1.00 held", "Cu 0.98 -0.50 2.22 held", "Cu 2.12 2.66 1.72 held", "Cu 1.95 -2.58 1.63 held", "Cu 3.38 0.08 1.69 held", "O 3.50 -1.71 2.11 held", "O 2.84 -4.79 3.47 held", "Cu 3.04 -1.50 3.91 held", "Cu 4.33 1.22 4.16 held", "Cu 1.33 1.23 4.21 held", "Cu 2.77 3.87 4.25 held", "O 2.84 2.11 4.84 held", "O 2.77 -1.36 5.78", "Cu 2.79 2.08 6.68", "Cu 1.29 -0.50 6.53", "Cu 4.27 -0.50 6.52", "Cu 2.78 -3.07 6.54", "O 5.77 0.38 7.23", "O 2.73 2.04 8.53", "Cu 2.50 5.43 9.07", "Cu 4.11 -2.30 8.94", "Cu 4.29 2.93 9.06", "Cu 2.65 0.22 8.92", "O 2.75 -1.40 9.82", "O 4.92 -0.05 10.91", "C 5.85 -0.55 11.90", "C 6.90 0.51 12.16", "C 7.87 0.09 13.27", "C 8.89 1.18 13.62", "C 9.74 0.81 14.84", "C 10.77 1.87 15.22", "C 11.64 1.47 16.41", "C 12.70 2.52 16.77", "H 5.28 -0.78 12.81", "H 6.32 -1.48 11.53", "H 6.39 1.46 12.43", "H 7.46 0.70 11.22", "H 8.40 -0.83 12.96", "H 7.29 -0.17 14.18", "H 9.54 1.38 12.75", "H 8.35 2.13 13.83", "H 9.07 0.63 15.71", "H 10.25 -0.15 14.65", "H 11.43 2.07 14.35", "H 10.26 2.82 15.44", "H 10.99 1.28 17.29", "H 12.14 0.50 16.19", "H 13.38 2.70 15.91", "H 12.23 3.48 17.02", "H 13.31 2.21 17.62", "H 4.12 -0.65 10.79"]}, "run_times": ["rev-vdW-DF2 relaxation of a molecule in VASP, with the learned potential PET-MAD-S choosing the steps, 2 runs (27 atoms): 233 to 370 s each on 32 vCPUs (AMD EPYC).", "single points of a molecule in VASP, in rev-vdW-DF2, optB88-vdW, BEEF-vdW (27 atoms): 374 s on 32 vCPUs (AMD EPYC).", "single points of a molecule in VASP, in r²SCAN+rVV10 (27 atoms): 314 s on 32 vCPUs (Intel Xeon).", "search over packings with the learned potential PET-MAD-S and D3, 6 runs (75 to 129 atoms): 576 to 1,410 s each on 32 vCPUs (AMD EPYC, Intel Xeon).", "rev-vdW-DF2 relaxation in VASP, with the learned potential PET-MAD-S choosing the steps, 6 runs (51 to 129 atoms): 434 to 1,711 s each on 32 vCPUs (AMD EPYC).", "rev-vdW-DF2 relaxation in VASP, with the learned potential PET-MAD-S choosing the steps, 4 runs (24 to 48 atoms): 1,128 to 4,994 s each on 16 vCPUs (AMD EPYC).", "single points in VASP, in rev-vdW-DF2, optB88-vdW, BEEF-vdW, 2 runs (51 to 129 atoms): 466 to 982 s each on 32 vCPUs (AMD EPYC).", "single points in VASP, in r²SCAN+rVV10, 4 runs (24 to 129 atoms): 332 to 1,399 s each on 32 vCPUs (AMD EPYC).", "single points in VASP, in rev-vdW-DF2, with spin, 2 runs (51 to 129 atoms): 558 to 1,182 s each on 32 vCPUs (AMD EPYC).", "single points in VASP, in rev-vdW-DF2, optB88-vdW, BEEF-vdW, 2 runs (24 to 48 atoms): 1,032 to 3,144 s each on 16 vCPUs (AMD EPYC, Intel Xeon).", "search over packings with the learned potential PET-MAD-S and D3, 6 runs (33 to 51 atoms): 125 to 270 s each on 16 vCPUs (AMD EPYC, Intel Xeon)."]}